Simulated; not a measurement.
{"property": "binding of a point defect to a dislocation", "host": "Nb", "host_structure": "bcc", "dislocation": "1/2⟨111⟩ 71° mixed dislocation", "burgers_vector": "1/2⟨111⟩, 2.83 Å long", "line": "⟨111⟩", "glide_plane": "{110}", "defect": "P in place of Nb", "series": ["Substitutes for Nb, and its vacancy, at the 1/2⟨111⟩ 71° mixed dislocation in Nb, by defect", "P in place of Nb at the dislocations of Nb, by dislocation", "Substitutional P at the 1/2⟨111⟩ 71° mixed dislocation in bcc elements, by host"], "definition": "The defect's energy in the perfect crystal less that at its best place found at the core, each over the same cell without it, so that a positive value means attraction. The defect is defined by the atoms added and removed, and may take any shape.", "cell": "A periodic cell of 414 atoms, 8.5 Å long along the line, has two straight dislocations of opposite sign. Each lies 19 Å from the nearest other, and the cell was strained to cancel its mean normal stresses across the line, which leaves shear stresses of up to 0.2 GPa. One dislocation takes the defect.", "method": "Plane-wave PAW DFT in our DFT code, at 0 K, with no vibrations or spin–orbit coupling. Every run has a cutoff of 330 eV (the middle of its fade, and below the program's default for many elements) and Gaussian smearing of 0.25 eV. PBEsol relaxed the structures, at its own lattice. The values in r²SCAN and RPBE are single points on those, scaled to each one's own volume. Each supercell's energy follows our DFT code's search for lower electronic states, magnetic ones included. The reference is a perfect supercell of 216 atoms with the same length along the line. Forces are under 0.02 eV/Å, with the atoms over 11 Å across the line from the defect held, on a 1×1×2 k-mesh that is shifted by a quarter step. Half-shifted meshes of 2×2×7 and 3×3×7 in the two cells, run from the same moments with no new search, change PBEsol's binding by +0.08 eV, which is added to each method's value. They also decide between places within 0.08 eV.", "search": "At the core the learned potential PET-MAD made 32 relaxations, from unlike sites and from random leaps. DFT relaxed 3 structures: the lowest of those and some sites picked for their strain or bonding. The perfect crystal was searched likewise, with 1 in DFT.", "known_errors": "This kind of calculation narrowly missed its check against measurements. r²SCAN gave 9 of 13 bindings within a factor of 1.5 (median error 18%), while H in Al, N in Fe, O in Ta and Ag in Al were 36 to 70% too weak. Differences between like cases had 13 of 16 signs right, but a median error of 53%, where 50% was allowed. That covers only the hosts Al, Fe, Ni, Cu, Ag, Ta and W. In a test with embedded-atom potentials, this cell bound a vacancy 14% more strongly in W and 15% more strongly in Fe than a cell over twice as wide. In 5 DFT repeats, a line at least half as long again changed the binding by 0.015 eV (3%) on average. In 11 random cases, a search twice as wide and from another seed changed none by over 0.03 eV (3%). On nine bindings in Al, Cu, Mo and W, eight of them in smaller cells, r²SCAN in VASP differed by 0.012 eV (2%) on average, and by at most 0.035 eV (9%). On 27 in Al, Nb and Ta it differed by 0.029 eV (4%) on average, and most for Fe, whose moments differed too: by 0.12 eV (14%) in Ta, and by 0.23 eV in Nb, where our DFT code found no binding. In 58 tests of r²SCAN, PBEsol and RPBE on small cells, these settings gave forces within 0.5% of those at 600 eV with the default cores.", "binding_energy_eV": {"PBEsol": 1.19, "r²SCAN": 1.25, "RPBE": 1.22}, "agreement": "All find attraction. They span 0.06 eV, or 5% of their mean size.", "by_place": {"about": "PBEsol's binding at each unlike place that it relaxed, on the relaxations' mesh, plus the finer meshes' change of the best place's binding. So the other rows can be 0.1 eV off.", "columns": ["x from the core's middle (Å)", "y", "the clean site's volume (% over the crystal's)", "nearest atoms", "binding (eV)"], "rows": [[1.3, -0.8, -4.1, "10 Nb at 2.49–3.07 Å", 1.19], [2.2, 1.8, 10.0, "10 Nb at 2.62–2.97 Å", 0.08], [14.1, 0.1, -0.1, "14 Nb at 2.76–3.29 Å", -0.01, "between the dislocations"]]}, "structures_in_PBEsol": {"about": "Of the main states. Atoms are given in Å from the guest, with z along the line, and at the core y normal to {110}. The crystal's nearest neighbours are 2.83 Å apart. A Löwdin charge depends on its basis, and suits only a comparison of the two places.", "clean_core": {"atoms_unlike_the_crystal's_by_common_neighbour_analysis_in_2.83_ang_of_line": {"other": 4}}, "at_the_core": {"ang_from_the_core's_middle": 1.5, "side": "the extra half-plane's (compressed)", "clean_site's_Voronoi_volume_percent_over_the_crystal's": -4.1, "nearest_atoms": "10 Nb at 2.49–3.07 Å", "ang_off_its_site": 0.14, "host_atoms_that_moved_over_0.3_bonds": 0, "Lowdin_charge_e": -0.15, "moment_added_to_the_cell_muB": 0.0, "atoms": ["P 0.00 0.00 0.00", "Nb 2.35 0.37 0.75", "Nb -2.28 0.19 -1.03", "Nb -1.20 -2.25 0.85", "Nb 1.32 -2.12 -1.08", "Nb 0.02 0.07 2.73", "Nb -0.06 0.09 -2.79", "Nb 0.18 2.49 -1.35", "Nb -2.28 0.16 1.71", "Nb 0.21 2.48 1.40", "Nb 1.35 -2.15 1.72", "Nb 2.37 0.36 -2.05", "Nb -1.24 -2.29 -1.98", "Nb -2.89 2.65 0.18", "Nb 3.18 2.77 -0.33"]}, "in_the_perfect_crystal": {"nearest_atoms": "14 Nb at 2.78–3.25 Å", "ang_off_its_site": 0.01, "host_atoms_that_moved_over_0.3_bonds": 0, "Lowdin_charge_e": -0.24, "moment_added_to_the_cell_muB": 0.0, "atoms": ["P 0.00 0.00 0.00", "Nb 0.00 0.00 2.78", "Nb 2.63 0.00 0.92", "Nb 0.00 0.00 -2.78", "Nb 1.31 -2.27 -0.93", "Nb -1.32 2.28 0.92", "Nb -1.32 -2.28 0.93", "Nb -2.63 0.00 -0.93", "Nb 1.31 2.28 -0.94", "Nb 1.31 -2.28 1.87", "Nb 1.32 2.28 1.86", "Nb -2.64 0.00 1.87", "Nb 2.63 0.00 -1.88", "Nb -1.32 -2.28 -1.88", "Nb -1.32 2.29 -1.88"]}}, "run_times": ["PBEsol relaxation of the host alone in the dipole's cell, with a search for lower electronic states, in our DFT code (414 atoms): 89 s on one H100.", "a search of a defect's sites and shapes, with the learned potential PET-MAD, 2 runs (216 to 414 atoms): 83 to 192 s each on 16 vCPUs (AMD EPYC, AMD EPYC 9755).", "PBEsol relaxation of the defect in the dipole's cell, with a search for lower electronic states, in our DFT code, 3 runs (414 atoms): 83 to 98 s each on one H100.", "PBEsol single point of the host alone in the dipole's cell, on a finer mesh, in our DFT code (414 atoms): 35 s on one H100.", "PBEsol single point of the defect in the dipole's cell, on a finer mesh, in our DFT code (414 atoms): 38 s on one H100.", "r²SCAN single point of the defect in the dipole's cell, with a search for lower electronic states, in our DFT code (414 atoms): 128 s on one H100.", "r²SCAN single point of the host alone in the dipole's cell, with a search for lower electronic states, in our DFT code (414 atoms): 125 s on one H100.", "RPBE single point of the defect in the dipole's cell, with a search for lower electronic states, in our DFT code (414 atoms): 70 s on one H100.", "RPBE single point of the host alone in the dipole's cell, with a search for lower electronic states, in our DFT code (414 atoms): 71 s on one H100.", "PBEsol relaxation of the host alone in the perfect supercell, with a search for lower electronic states, in our DFT code (216 atoms): 707 s on 16 vCPUs (AMD EPYC).", "PBEsol relaxation of the defect in the perfect supercell, with a search for lower electronic states, in our DFT code (216 atoms): 28 s on one H100.", "PBEsol single point of the host alone in the perfect supercell, on a finer mesh, in our DFT code (216 atoms): 22 s on one H200.", "PBEsol single point of the defect in the perfect supercell, on a finer mesh, in our DFT code (216 atoms): 20 s on one H100.", "r²SCAN single point of the defect in the perfect supercell, with a search for lower electronic states, in our DFT code (216 atoms): 41 s on one H100.", "r²SCAN single point of the host alone in the perfect supercell, with a search for lower electronic states, in our DFT code (216 atoms): 1,597 s on 16 vCPUs (AMD EPYC).", "RPBE single point of the defect in the perfect supercell, with a search for lower electronic states, in our DFT code (216 atoms): 25 s on one H100.", "RPBE single point of the host alone in the perfect supercell, with a search for lower electronic states, in our DFT code (216 atoms): 891 s on 16 vCPUs (AMD EPYC)."]}